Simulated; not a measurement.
{"material": "I4/mmm WSi₂(110) on Pbca PdS₂(001)", "family": "metals on semiconductors and insulators", "design": {"substrate": "PdS2", "film": "WSi2", "fit": 1}, "method": "One abrupt interface between two stoichiometric slabs in vacuum, at 0 K, with the film strained to the substrate. Indices are on the axes of each space group's standard setting. Each crystal was relaxed beforehand in r²SCAN+rVV10 in VASP. The learned potential PET-MAD ranked its faces and endings, and with D3 chose the arrangement, and but for magnetic metals and some other magnets set the film's thinning and inner displacements and each slab's far face, which DFT holds as they are. r²SCAN+rVV10 in our DFT code (PAW, 480 eV, dipole correction) relaxed up to 6 Å on each side of the interface, and the same atoms of each slab alone, for up to three pairs of endings. The values are those of the pair with the highest work of separation less the cost of its two cuts, which is the potential's less what the bare slabs gain in DFT. Band edges are those of the unstrained bulk crystals in HSE06, plus any spin–orbit shift from r²SCAN in VASP, lined up by the atoms' potentials in each slab's middle, and followed to the interface along any field there.", "check_against_measurements": {"summary": "The barriers were compared with published measurements on 249 pairs, whatever face was measured and with a pair's two barriers related by its measured gap, and were 0.45 eV off for electrons and 0.53 for holes (root mean square), with the largest misses on wide gaps. Their differences between two substrates under one metal beat predicting none, though for electrons only narrowly without the gaps of over 5 eV, but those between two metals on one substrate didn't: they were 0.44 eV off against 0.38, though 70% of those measured at 0.2 eV or more had the right sign. The works were compared with those of 62 pairs, mostly from liquid drops on ceramics or glass and then raised by 28% (the median by which the solid metals' calculated surface energies exceed their liquids' measured surface tensions), and were 0.76 J/m² too high on average, most of all on nitrides, SiC and diamond, and their differences were worse than predicting none (1.04 against 0.54 J/m²). The dipole is unchecked. Where two metals' barriers were calculated to differ by 0.65 eV or more, the measured difference was typically a third of that, so a ranking of metals is the calculation's, and may not hold in real contacts. The 25 electron barriers that were calculated at 0.6 eV or less, with 1.5 eV or more for holes, were 0.5 eV too low on average. About a fifth of the library was added after this comparison: most of its magnets, ordered alloys and semimetals, every crystal of over 24 atoms, and those with Pr, Nd or a noble gas. Eleven electron barriers with those metals, seven of them Cr's, were then 0.77 eV off, or 0.43 without Cr on BN, which was 2.2 eV too low. Three more were stopped unfinished.", "properties": {"electron barrier": {"bar": "missed, with an error in a change of substrate of 0.63 eV, against a bar of 0.40 and 1.31 for predicting no change", "least_change_taken_as_resolved": "0.65 eV"}, "hole barrier": {"bar": "missed, with an error in a change of substrate of 0.80 eV, against a bar of 0.40 and 1.71 for predicting no change", "least_change_taken_as_resolved": "0.8 eV"}}, "failed": {"a barrier's change between two metals on one substrate": "an error of 0.44 eV, against a bar of 0.40 and 0.38 for predicting no change", "work of separation": "an error in a change of 1.04 J/m², against a bar of 0.45 and 0.54 for predicting no change"}}, "known_limit": "Against measurements of liquid metals on crystals with a gap, this method's works of separation did worse than predicting no change. They are those of ideal, clean faces, and can be many times the measured ones, above all on diamond, SiC and nitrides.", "warnings": ["Nothing tests how far the two crystals would react in time, or whether this interface could be grown. Other faces, endings or oxygen contents can give very different values."], "caution": "Some of these results are doubtful; see the notes after them.", "substrate": {"formula": "PdS2", "space_group": "Pbca", "lattice_lengths_A": [5.48, 5.559, 7.543], "face": "(001)", "cells_in_the_ending": 1, "outer_planes_before_relaxing": "S₂, Pd₂ at 0.6 Å, S₂ at 1.2 Å", "on_the_relaxed_bare_face": "each element's outermost atom lies at a depth of 0.0 Å for S and 0.7 Å for Pd", "hse06_gap_eV": 0.91, "r2scan_rvv10_gap_without_spin_orbit_coupling_eV": 0.12, "spin_orbit_coupling_included": true, "bare_ionisation_energy_eV": 5.36, "bare_electron_affinity_eV": 4.45}, "film": {"formula": "WSi2", "space_group": "I4/mmm", "lattice_lengths_A": [3.204, 3.204, 7.795], "face": "(110)", "cells_in_the_ending": 1, "outer_planes_before_relaxing": "WSi₂, WSi₂ at 2.3 Å", "on_the_relaxed_bare_face": "each element's outermost atom lies at a depth of 0.0 Å for Si and 0.1 Å for W", "note": "The lattice lengths are the unstrained crystal's, and the bare levels the strained film's.", "bare_work_function_eV": 4.32}, "fit": "5 cells of WSi₂(110) on 3 of PdS₂(001), with [001] along [110], in 91.4 Å² and 198 atoms; the film is strained by +3.5% and +0.0% in the plane and −0.1% along its normal", "values": {"electron_barrier_eV": 0.43, "hole_barrier_eV": 0.48, "work_of_separation_J_per_m2": 1.37, "shortest_distance_across_A": 2.22, "interface_dipole_eV": -0.56}, "standard_errors": {"electron_barrier_eV": 0.2, "hole_barrier_eV": 0.2, "interface_dipole_eV": 0.2}, "definitions": {"electron_barrier_eV": "The substrate's conduction edge less the Fermi level.", "hole_barrier_eV": "The Fermi level less the substrate's valence edge.", "work_of_separation_J_per_m2": "The energy to part the interface into two relaxed slabs, with the film still strained.", "shortest_distance_across_A": "The shortest distance between an atom of the substrate and one of the film.", "interface_dipole_eV": "How far joining raises the film's levels against the substrate's, from where a common vacuum level puts them.", "standard_errors": "Rough allowances for tied endings, a field in a slab, charge in r²SCAN's bands or a semimetal's gap on the k-mesh. They aren't statistical, and leave out the method's own error."}, "search": ["the learned potential PET-MAD, with D3's dispersion, relaxed 32 placings, and has a work of separation of 1.50 J/m² for this one", "PdS₂ ends, before relaxing and in one cell of its face, in S₂, Pd₂ at 0.6 Å, S₂ at 1.2 Å", "WSi₂ ends, before relaxing and in one cell of its face, in WSi₂, WSi₂ at 2.3 Å"], "other_endings": [], "bonding": "shortest distance across 2.22 Å (Si–S, the film's atom first); contacts within 1.17 times their covalent radii and 0.7 Å of both atoms' shortest: Si–S 3.3 per nm² at 2.22–2.42 Å, W–S 4.4 per nm² at 2.40–2.47 Å, Si–Pd 1.1 per nm² at 2.89 Å, W–Pd 1.1 per nm² at 2.98 Å", "structure": {"cell_A": [[5.48, 5.559, 0.0], [-10.96, 5.559, 0.0], [0.0, 0.0, 48.0]], "symbols": "S S Pd Pd S S S S Pd Pd S S S S Pd Pd S S S S Pd Pd S S S S Pd Pd S S S S Pd Pd S S S S Pd Pd S S S S Pd Pd S S S S Pd Pd S S S S Pd Pd S S S S Pd Pd S S S S Pd Pd S S S S Pd Pd S S S S Pd Pd S S S S Pd Pd S S S S Pd Pd S S S S Pd Pd S S S S Pd Pd S S W Si Si W Si Si W Si Si W Si Si W Si Si W Si Si W Si Si W Si Si W Si Si W Si Si W Si Si W Si Si W Si Si W Si Si W Si Si W Si Si W Si Si W Si Si W Si Si W Si Si W Si Si W Si Si W Si Si W Si Si W Si Si W Si Si W Si Si W Si Si W Si Si W Si Si", "substrate_atoms": 108, "positions_from_the_learned_potential_A": [[-6.05, 4.93, 7.23], [-2.17, 7.71, 7.23], [-2.73, 5.54, 7.87], [-5.49, 8.32, 7.88], [-4.9, 6.16, 8.46], [-3.32, 8.94, 8.46], [-2.16, 6.17, 10.97], [-6.06, 3.39, 10.97], [-5.48, 5.56, 11.58], [-2.74, 8.34, 11.58], [-8.79, 4.95, 12.19], [-4.91, 7.73, 12.19], [-6.05, 4.95, 14.73], [-2.17, 7.73, 14.73], [-2.74, 5.56, 15.35], [-5.48, 8.34, 15.35], [-4.91, 6.17, 15.96], [-3.31, 8.95, 15.96], [-2.17, 6.17, 18.5], [-6.05, 3.39, 18.5], [-5.48, 5.56, 19.12], [-2.74, 8.34, 19.12], [-8.79, 4.95, 19.74], [-4.91, 7.73, 19.74], [-6.05, 4.95, 22.27], [-2.17, 7.73, 22.27], [-2.73, 5.56, 22.95], [-5.48, 8.34, 22.88], [-4.92, 6.17, 23.52], [-3.32, 8.96, 23.49], [-2.13, 6.25, 25.66], [-6.06, 3.37, 25.92], [-5.54, 5.43, 26.84], [-2.73, 8.31, 26.57], [-8.89, 4.95, 27.24], [-4.81, 7.54, 27.24], [-6.05, 10.48, 7.23], [-7.65, 7.71, 7.23], [-8.21, 5.54, 7.87], [-0.01, 2.76, 7.88], [0.58, 0.6, 8.46], [2.16, 3.38, 8.46], [-7.64, 6.17, 10.97], [-6.06, 8.95, 10.97], [0.0, 0.0, 11.58], [2.74, 2.78, 11.58], [2.17, 4.95, 12.19], [0.57, 2.17, 12.19], [-6.05, 10.51, 14.73], [-7.65, 7.73, 14.73], [-8.22, 5.56, 15.35], [0.0, 2.78, 15.35], [0.57, 0.61, 15.96], [2.17, 3.39, 15.96], [-7.65, 6.17, 18.5], [-6.05, 8.95, 18.5], [0.0, 0.0, 19.12], [2.74, 2.78, 19.12], [2.17, 4.95, 19.74], [0.57, 2.17, 19.74], [-6.05, 10.51, 22.27], [-7.65, 7.73, 22.27], [-8.22, 5.56, 22.87], [0.0, 2.78, 22.88], [0.58, 0.62, 23.51], [2.16, 3.4, 23.5], [-7.64, 6.1, 26.0], [-6.02, 8.87, 26.09], [5.41, 5.52, 26.7], [-8.2, 8.27, 26.51], [2.08, 4.82, 27.18], [0.56, 2.18, 27.01], [-0.57, 4.93, 7.23], [-2.17, 2.15, 7.23], [2.75, 5.54, 7.87], [-0.01, 8.32, 7.88], [0.58, 6.16, 8.46], [-3.32, 3.38, 8.46], [3.32, 6.17, 10.97], [-0.58, 3.39, 10.97], [0.0, 5.56, 11.58], [-2.74, 2.78, 11.58], [-3.31, 4.95, 12.19], [0.57, 7.73, 12.19], [-0.57, 4.95, 14.73], [-2.17, 2.17, 14.73], [2.74, 5.56, 15.35], [0.0, 8.34, 15.35], [0.57, 6.17, 15.96], [-3.31, 3.39, 15.96], [3.31, 6.17, 18.5], [-0.57, 3.39, 18.5], [0.0, 5.56, 19.12], [-2.74, 2.78, 19.12], [-3.31, 4.95, 19.74], [0.57, 7.73, 19.74], [-0.57, 4.95, 22.27], [-2.17, 2.17, 22.27], [2.74, 5.55, 22.86], [-0.0, 8.34, 22.88], [0.59, 6.17, 23.49], [-3.32, 3.38, 23.52], [3.25, 6.1, 26.02], [-0.77, 3.38, 25.93], [-0.11, 5.52, 26.53], [-2.79, 2.64, 26.89], [-3.31, 4.68, 27.8], [0.32, 7.64, 27.31], [-7.87, 4.01, 40.63], [-6.02, 5.9, 40.77], [-4.24, 7.68, 40.77], [-5.13, 6.79, 38.44], [-3.3, 8.65, 38.51], [-6.96, 4.93, 38.51], [-7.87, 4.01, 36.24], [-6.04, 5.87, 36.25], [-4.23, 7.7, 36.24], [-5.13, 6.79, 34.0], [-3.3, 8.66, 34.01], [-6.97, 4.94, 34.02], [-7.86, 4.03, 31.8], [-6.06, 5.89, 31.76], [-4.23, 7.74, 31.76], [-9.47, 5.62, 29.52], [-3.24, 8.66, 29.57], [-6.91, 4.96, 29.52], [-3.48, 5.12, 40.63], [-1.64, 7.01, 40.77], [-5.34, 3.23, 40.77], [-0.75, 7.9, 38.44], [-4.4, 4.2, 38.51], [-2.58, 6.04, 38.51], [-3.49, 5.12, 36.24], [-1.65, 6.98, 36.25], [-5.32, 3.26, 36.24], [-0.75, 7.9, 34.0], [-4.39, 4.21, 34.01], [-2.58, 6.04, 34.01], [-3.49, 5.14, 31.74], [-1.65, 6.98, 31.77], [-5.33, 3.24, 31.78], [-5.16, 6.9, 29.55], [-4.49, 4.23, 29.62], [-2.57, 6.14, 29.51], [0.9, 6.23, 40.63], [-2.73, 2.56, 40.77], [-0.95, 4.35, 40.77], [-1.84, 3.45, 38.44], [-0.02, 5.31, 38.51], [1.81, 7.16, 38.51], [0.89, 6.23, 36.24], [-2.75, 2.54, 36.25], [-0.94, 4.37, 36.24], [-1.85, 3.46, 33.99], [-0.01, 5.31, 34.01], [1.8, 7.14, 34.01], [0.89, 6.23, 31.8], [-2.74, 2.53, 31.76], [-0.93, 4.36, 31.73], [-0.71, 7.9, 29.56], [-0.06, 5.29, 29.47], [1.83, 7.12, 29.59], [-0.2, 1.78, 40.63], [1.65, 3.67, 40.77], [3.43, 5.46, 40.77], [2.54, 4.57, 38.44], [-1.11, 0.86, 38.51], [0.71, 2.71, 38.51], [-0.2, 1.79, 36.24], [1.63, 3.65, 36.25], [3.44, 5.48, 36.24], [2.54, 4.56, 34.0], [-1.1, 0.87, 34.01], [0.71, 2.7, 34.01], [-0.19, 1.77, 31.79], [1.62, 3.63, 31.74], [3.45, 5.48, 31.75], [-1.87, 3.42, 29.61], [-1.12, 0.88, 29.51], [0.66, 2.69, 29.43], [-6.77, 8.46, 40.63], [-4.92, 10.34, 40.77], [-8.63, 6.57, 40.77], [-9.52, 5.68, 38.44], [-7.69, 7.53, 38.51], [-5.87, 9.38, 38.51], [-6.78, 8.46, 36.24], [-4.94, 10.32, 36.25], [-8.61, 6.59, 36.24], [-9.51, 5.68, 34.0], [-7.69, 7.54, 34.0], [-5.87, 9.38, 34.01], [-6.79, 8.47, 31.78], [-4.94, 10.33, 31.74], [-8.61, 6.61, 31.71], [2.5, 4.58, 29.56], [-7.69, 7.59, 29.42], [-5.92, 9.43, 29.54]], "relaxed_positions_A": [[-6.05, 4.93, 7.23], [-2.17, 7.71, 7.23], [-2.73, 5.54, 7.87], [-5.49, 8.32, 7.88], [-4.9, 6.16, 8.46], [-3.32, 8.94, 8.46], [-2.16, 6.17, 10.97], [-6.06, 3.39, 10.97], [-5.48, 5.56, 11.58], [-2.74, 8.34, 11.58], [-8.79, 4.95, 12.19], [-4.91, 7.73, 12.19], [-6.05, 4.95, 14.73], [-2.17, 7.73, 14.73], [-2.74, 5.56, 15.35], [-5.48, 8.34, 15.35], [-4.91, 6.17, 15.96], [-3.31, 8.95, 15.96], [-2.17, 6.17, 18.5], [-6.05, 3.39, 18.5], [-5.48, 5.56, 19.12], [-2.74, 8.34, 19.12], [-8.79, 4.95, 19.74], [-4.91, 7.73, 19.74], [-6.05, 4.95, 22.27], [-2.17, 7.73, 22.27], [-2.73, 5.56, 22.95], [-5.48, 8.34, 22.89], [-4.91, 6.17, 23.52], [-3.32, 8.95, 23.5], [-2.11, 6.29, 25.71], [-6.09, 3.43, 25.91], [-5.58, 5.52, 26.68], [-2.77, 8.38, 26.51], [-8.93, 4.97, 27.27], [-4.86, 7.63, 27.18], [-6.05, 10.48, 7.23], [-7.65, 7.71, 7.23], [-8.21, 5.54, 7.87], [-0.01, 2.76, 7.88], [0.58, 0.6, 8.46], [2.16, 3.38, 8.46], [-7.64, 6.17, 10.97], [-6.06, 8.95, 10.97], [0.0, 0.0, 11.58], [2.74, 2.78, 11.58], [2.17, 4.95, 12.19], [0.57, 2.17, 12.19], [-6.05, 10.51, 14.73], [-7.65, 7.73, 14.73], [-8.22, 5.56, 15.35], [0.0, 2.78, 15.35], [0.57, 0.61, 15.96], [2.17, 3.39, 15.96], [-7.65, 6.17, 18.5], [-6.05, 8.95, 18.5], [0.0, 0.0, 19.12], [2.74, 2.78, 19.12], [2.17, 4.95, 19.74], [0.57, 2.17, 19.74], [-6.05, 10.51, 22.27], [-7.65, 7.73, 22.27], [-8.22, 5.56, 22.89], [-0.0, 2.78, 22.89], [0.57, 0.61, 23.51], [2.16, 3.4, 23.5], [-7.69, 6.17, 25.89], [-6.02, 8.95, 25.97], [5.39, 5.57, 26.68], [-8.22, 8.33, 26.4], [2.09, 4.85, 27.22], [0.59, 2.24, 26.98], [-0.57, 4.93, 7.23], [-2.17, 2.15, 7.23], [2.75, 5.54, 7.87], [-0.01, 8.32, 7.88], [0.58, 6.16, 8.46], [-3.32, 3.38, 8.46], [3.32, 6.17, 10.97], [-0.58, 3.39, 10.97], [0.0, 5.56, 11.58], [-2.74, 2.78, 11.58], [-3.31, 4.95, 12.19], [0.57, 7.73, 12.19], [-0.57, 4.95, 14.73], [-2.17, 2.17, 14.73], [2.74, 5.56, 15.35], [0.0, 8.34, 15.35], [0.57, 6.17, 15.96], [-3.31, 3.39, 15.96], [3.31, 6.17, 18.5], [-0.57, 3.39, 18.5], [0.0, 5.56, 19.12], [-2.74, 2.78, 19.12], [-3.31, 4.95, 19.74], [0.57, 7.73, 19.74], [-0.57, 4.95, 22.27], [-2.17, 2.17, 22.27], [2.74, 5.56, 22.86], [-0.0, 8.34, 22.9], [0.59, 6.17, 23.49], [-3.32, 3.38, 23.53], [3.25, 6.21, 26.07], [-0.75, 3.47, 25.96], [-0.1, 5.57, 26.62], [-2.79, 2.79, 26.9], [-3.5, 4.84, 27.76], [0.33, 7.68, 27.4], [-7.86, 3.97, 40.69], [-6.01, 5.86, 40.84], [-4.24, 7.64, 40.83], [-5.13, 6.75, 38.51], [-3.3, 8.61, 38.58], [-6.96, 4.9, 38.58], [-7.87, 3.97, 36.31], [-6.03, 5.83, 36.31], [-4.22, 7.67, 36.31], [-5.12, 6.75, 34.04], [-3.3, 8.62, 34.05], [-6.96, 4.9, 34.06], [-7.86, 3.98, 31.81], [-6.06, 5.86, 31.78], [-4.23, 7.69, 31.75], [-9.44, 5.57, 29.54], [-3.19, 8.6, 29.54], [-6.89, 4.88, 29.54], [-3.48, 5.08, 40.69], [-1.63, 6.97, 40.84], [-5.33, 3.2, 40.83], [-0.74, 7.86, 38.51], [-4.39, 4.16, 38.58], [-2.57, 6.01, 38.58], [-3.48, 5.08, 36.31], [-1.65, 6.95, 36.31], [-5.32, 3.22, 36.31], [-0.75, 7.86, 34.06], [-4.39, 4.18, 34.06], [-2.58, 6.01, 34.06], [-3.5, 5.12, 31.76], [-1.66, 6.95, 31.82], [-5.32, 3.21, 31.83], [-5.2, 6.91, 29.52], [-4.41, 4.12, 29.65], [-2.51, 6.04, 29.51], [0.91, 6.2, 40.69], [-2.73, 2.52, 40.84], [-0.95, 4.31, 40.83], [-1.84, 3.42, 38.51], [-0.01, 5.27, 38.58], [1.81, 7.12, 38.58], [0.9, 6.2, 36.31], [-2.74, 2.5, 36.31], [-0.93, 4.33, 36.31], [-1.85, 3.42, 34.04], [-0.01, 5.27, 34.06], [1.81, 7.11, 34.06], [0.89, 6.19, 31.81], [-2.73, 2.49, 31.8], [-0.92, 4.32, 31.78], [-0.7, 7.88, 29.62], [-0.04, 5.23, 29.5], [1.86, 7.08, 29.59], [-0.19, 1.75, 40.69], [1.66, 3.64, 40.84], [3.44, 5.42, 40.83], [2.55, 4.53, 38.51], [-1.1, 0.83, 38.58], [0.72, 2.67, 38.58], [-0.2, 1.75, 36.31], [1.64, 3.61, 36.31], [3.45, 5.44, 36.31], [2.54, 4.53, 34.05], [-1.09, 0.82, 34.05], [0.72, 2.66, 34.05], [-0.18, 1.72, 31.81], [1.62, 3.59, 31.77], [3.45, 5.46, 31.79], [-1.84, 3.36, 29.66], [-1.1, 0.86, 29.51], [0.65, 2.66, 29.36], [-6.77, 8.42, 40.69], [-4.92, 10.31, 40.84], [-8.62, 6.53, 40.83], [-9.51, 5.64, 38.51], [-7.68, 7.5, 38.58], [-5.86, 9.34, 38.58], [-6.77, 8.42, 36.31], [-4.94, 10.28, 36.31], [-8.6, 6.56, 36.31], [-9.51, 5.63, 34.05], [-7.68, 7.5, 34.05], [-5.87, 9.34, 34.05], [-6.79, 8.43, 31.81], [-4.93, 10.28, 31.78], [-8.61, 6.57, 31.75], [2.51, 4.55, 29.59], [-7.71, 7.58, 29.47], [-5.94, 9.41, 29.59]], "largest_force_eV_per_A": 0.055}, "notes_on_the_results": {"warnings": ["The Fermi level has reached r²SCAN's own valence band, whose carriers hold it back, so the barriers are less sure. The edges are read just behind the relaxed atoms."]}, "run_times": ["structure search with the learned potential PET-MAD and D3 (198 atoms): 270 s on 16 vCPUs (AMD EPYC).", "r²SCAN+rVV10 potentials and edges of a bulk crystal in our DFT code (12 atoms): 5 s on 16 vCPUs (AMD EPYC).", "HSE06 band edges of a bulk crystal in our DFT code (12 atoms): 8 s on 16 vCPUs (AMD EPYC).", "r²SCAN+rVV10 relaxation of a slab in our DFT code, 3 runs (90 to 198 atoms): 64 to 1,292 s each on 16 vCPUs (AMD EPYC, Intel Xeon).", "r²SCAN+rVV10 single point of a slab in our DFT code (198 atoms): 228 s on 60 vCPUs (AMD EPYC).", "r²SCAN+rVV10 single point of a slab in our DFT code, 2 runs (90 to 108 atoms): 114 to 216 s each on 16 vCPUs (AMD EPYC, Intel Xeon)."]}